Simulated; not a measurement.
{"formula": "KLaSiO4", "space_group": "Pnma", "property": "effective masses", "method": {"name": "r²SCAN without spin–orbit coupling or phonons, as the bare bands' conductivity masses, averaged over each edge's carriers at 300 K", "program": "The DFT code and BoltzTraP2 26.3.1"}, "notes": ["A carrier's mass is the harmonic mean over directions.", "The distance to the next band is the least at one k-point, among the states within 0.1 eV of the edge.", "A density-of-states mass gives the effective density of states at 300 K, and can lie under the conductivity mass where a band isn't parabolic.", "The remaining notes are on the crystal's structure and ground state.", "The gap in r²SCAN is typically 20 to 30% too narrow, by our tests."], "caution": "Some of these results are doubtful; see the notes after them.", "structure": {"cell": {"a": 7.302, "b": 5.555, "c": 9.584}, "sites": [["K", "4c", 0.151, 0.25, 0.0826], ["La", "4c", -0.0001, 0.25, 0.6929], ["Si", "4c", 0.2291, 0.25, 0.416], ["O", "4c", 0.0066, 0.25, 0.4301], ["O", "4c", 0.3123, 0.25, 0.575], ["O", "8d", 0.2086, 0.5078, 0.8324]], "relaxed_in": "r²SCAN", "starting_structure": "a guess, made by putting other elements into another crystal's structure, and relaxing or resizing it with learned potentials"}, "values": {"electron_mass_mₑ": 9.7, "electron_masses_by_direction_mₑ": {"along b": 6.9, "along c": 7.8, "along a": 28}, "electron_density_of_states_mass_mₑ": 6.5, "effective_density_of_conduction_states_at_300_K_per_cm3": 4.2e+20, "conduction_bottom_at": "Γ", "distance_to_the_next_conduction_band_eV": 0.0, "hole_mass_mₑ": 2.5, "hole_masses_by_direction_mₑ": {"along c": 1.8, "along b": 1.8, "along a": 14}, "hole_density_of_states_mass_mₑ": 4.2, "effective_density_of_valence_states_at_300_K_per_cm3": 2.1e+20, "valence_top_at": "Γ", "distance_to_the_next_valence_band_eV": 0.0}, "ground_state": {"method": "r²SCAN", "program": "dft", "energy_above_hull_meV_per_atom": 0, "magnetic_order": "none"}, "notes_on_the_results": {"on_the_method": {"known_error": "We have no test on bands as narrow as its electrons', whose masses depend strongly on the functional, and whose real carriers often hop as small polarons, while in our tests the holes' masses of nine semiconductors were 13% off HSE06's."}}, "run_times": {"this_property": ["r²SCAN single point with band energies, 5 runs (28 atoms, 24 k-points): from 9 s (bands at 36 k-points) to 57 s (bands at 320 k-points) on 16 vCPUs, summing to 2.4 min.", "BoltzTraP2, band interpolation and Boltzmann transport (28 atoms, 36 bands, 461 irreducible k-points): 17 s on 4 vCPUs (AMD EPYC).", "Together these used 40 vCPU-minutes."]}}